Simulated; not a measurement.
{"reaction": "RuHCl(CO)3 + SiH4 → RuH2(CO)3 + SiH3Cl", "what": "Exchange of ligands in the gas: Cl on Ru changes places with H on the Si of SiH4.", "about": "One reaction of two uncharged molecules in the gas. The first is a precursor for atomic layer or chemical vapour deposition, a fragment of one or the product of its earlier exchanges, and the other a co-reactant, etchant, by-product or radical that it may meet. Such reactions run where doses overlap, and are only analogues of those on a surface. The reaction was listed by rule, so the same pair may react faster in another way, and its molecules may never have been made. Each is taken as a monomer, though some, such as BH3 and many of Al's, dimerise. Formulas show which atoms are joined, and no multiple bonds.", "method": {"program": "PySCF 2.15.1, in Gaussian basis sets with density fitting. Elements beyond Kr have scalar-relativistic core potentials, and lighter ones no relativity.", "search": "The learned potential OrbMol-v2 searched each molecule's shapes, conformers and spins. It sought the path from random guesses with the bonds half made, and by drawing the free molecules together, and followed each saddle down on both sides. Isomers of one complex are taken to interconvert freely.", "structures": "The lowest few forms of each molecule and the lowest path's saddles were relaxed in ωB97X-D3(BJ), in def2-TZVP with def2-SVP on C and H. So were that path's intermediates, and the reactants' complex and the deepest one where the potential binds them by over 34 kJ/mol, in one whole spin. That functional also gave the harmonic vibrations (by finite differences), the dipoles, the Mayer bond orders and the Hirshfeld charges, whose free atoms are spherical, spin-restricted Hartree–Fock ones.", "energies": "Single points on those structures in def2-TZVPD, with no counterpoise correction. ωB97M-V is the main method, and each molecule has the spin that is lowest in it. Open shells are unrestricted, and so is a singlet saddle, pair's complex or molecule with a partly filled d shell, where ωB97X-D3(BJ) finds that lower. Those states were tested for stability only in that functional, from which the others start. The d⁰ molecules of Cr, Ru and Os were tested too, unless a doubt says otherwise, but are taken as open shells only where all four functionals prefer that by 8 kJ/mol or more, since exact exchange favours it. Other singlet molecules are restricted and untested. r²SCAN has no exact exchange, and usually puts barriers too low. Spin–orbit coupling is left out, but for the levels of free O, OH and halogen atoms, which are from separate first-order PBE0 runs in our DFT code.", "CCSD(T)": "On restricted Hartree–Fock orbitals with a frozen core, in def2-TZVPP, plus MP2's change on going to def2-QZVPP. It isn't extrapolated to a complete basis. Transition metals' outer s and p shells, and the d shells of Ga to Br and In to I, are correlated in these valence bases with no counterpoise correction, which overbinds their saddles and complexes (by up to 26 kJ/mol, or 39%, in a few tests in MP2).", "thermal_terms": "Ideal gases at 1 bar, of rigid rotors with unscaled harmonic vibrations, each in one conformer. The entropy of modes under about 100 cm⁻¹ is damped by Grimme's formula. All the methods share these terms.", "rates": "Transition-state theory from the free reactants over each saddle, with Eckart's tunnelling. That is in series with their meeting, as hard spheres 5 Å across, and with the products' parting, by detailed balance with such a meeting (or for a single product, with its falling apart at kT/h). They're forward rates, in the limit of high pressure, with any complex in a steady state. An error of 10 kJ/mol changes one eightfold at 300 °C. The shared entropies' error can be tenfold too, and isn't in the spread."}, "known_errors": ["Against measurements on small molecules, ωB97M-V missed three of our five marks. Its reaction enthalpies are off by 7 kJ/mol on average (8%) in 27 cases with no transition metal, which passed, and by 20 (24%) in 14 with one, which missed. Its 16 rates of abstraction are off threefold on average, which passed. Its 12 other rates are off twentyfold, and their changes between like cases by 106%, which missed. The worst are its only two of transition metals: Ti(NMe2)4 with NH3 is ten million times too slow, for no known reason, and Fe(CO)4 with H2, which changes spin, 20,000 times too fast. Its 20 activation energies are off by 7 kJ/mol (42%), which missed. In that order CCSD(T), which lacks that Ti case, is off by 6%, 16%, elevenfold, eightfold and 21%. Four more cases have no calculated rate. Nearly all the rates are of silanes and germanes, and none is of Mo, W, Ru, Rh or Ir, nor of an exchange between centres, a silylation, an addition to an oxo or a transfer of O.", "In 47 random cases with a rate, most of them small, a separate search from other random starts gave one over ten times higher in 1 (2%), by 300,000 times, and over ten times lower in 2.", "DFT refines only the potential's lowest saddle for a stage, unless that fails. "], "molecules": {"RuHCl(CO)3": {"spin": "singlet", "reacting_bonds": ["Ru–Cl 2.33 Å, order 0.82"], "charges_e": ["Ru +0.27"], "dipole_D": 3.08, "symmetry_number": 1}, "SiH4": {"spin": "singlet", "reacting_bonds": ["Si–H 1.48 Å, order 0.96"], "charges_e": ["Si +0.29"], "dipole_D": 0.0, "symmetry_number": 12}, "RuH2(CO)3": {"spin": "singlet", "reacting_bonds": ["Ru–H 1.54 Å, order 0.90"], "charges_e": ["Ru +0.21"], "dipole_D": 1.45, "symmetry_number": 1}, "SiH3Cl": {"spin": "singlet", "reacting_bonds": ["Si–Cl 2.05 Å, order 1.13"], "charges_e": ["Si +0.34"], "dipole_D": 1.34, "symmetry_number": 3}}, "reaction_enthalpy_at_298_K_kJ_mol": {"ωB97M-V": 4.4, "PW6B95-D3(BJ)": 8.1, "PBE0-D3(BJ)": 3.8, "r²SCAN-D4": 5.5, "CCSD(T)": 10.7, "range": "6.9 kJ/mol, of values near zero", "signs": "agree"}, "of_which_zero_point_kJ_mol": 1.6, "reaction_entropy_at_298_K_J_mol_K": 15.4, "ωB97M-V_reaction_free_energy_at_1_bar_kJ_mol": {"100 °C": -1.6, "200 °C": -3.6, "300 °C": -5.7, "400 °C": -7.9}, "paths": [{"whole_spin": "singlet", "tries": 192, "path": "The lowest found. A lower one may exist.", "stages": [{"saddle_between": "the reactants' complex and the products' complex, by descents in DFT", "imaginary_mode_cm-1": "257i", "enthalpy_over_the_free_reactants_at_298_K_kJ_mol": {"ωB97M-V": 0.8, "PW6B95-D3(BJ)": 5.3, "PBE0-D3(BJ)": -1.5, "r²SCAN-D4": 4.1, "CCSD(T)": 5.8, "range": "7.3 kJ/mol, of values near zero", "signs": "too near zero to tell"}, "of_which_zero_point_kJ_mol": 7.6, "entropy_at_298_K_J_mol_K": -156.8, "parting": ["Ru–Cl 2.48 Å, order 0.49", "Si–H 1.85 Å, order 0.32"], "forming": ["Ru–H 1.66 Å, order 0.55", "Si–Cl 2.29 Å, order 0.70"], "other_bonds_between_the_two": ["Ru–Si 2.82 Å, order 0.29"], "charge_on_the_first_reactants_atoms_e": 0.08, "structure_Å": "Ru 0.00 0.00 0.00; C 0.99 0.37 -1.63; O 1.50 0.66 -2.60; C 1.18 1.15 1.03; O 1.85 1.84 1.63; C -1.34 -0.10 1.42; O -2.17 -0.12 2.19; Cl 0.89 -2.25 0.55; H -0.83 1.27 -0.47; Si -0.33 -2.44 -1.37; H -1.51 -3.16 -0.85; H -1.15 -0.88 -0.82; H -0.66 -1.81 -2.68; H 0.72 -3.40 -1.82"}], "lowest_complexes_found": [{"what": "the products' complex", "enthalpy_over_the_free_reactants_at_298_K_kJ_mol": {"ωB97M-V": -99.0, "PW6B95-D3(BJ)": -84.8, "PBE0-D3(BJ)": -100.0, "r²SCAN-D4": -91.6, "range": "15.2 kJ/mol, 16% of their mean size", "signs": "agree"}, "entropy_at_298_K_J_mol_K": -154.1, "parting": ["Ru–Cl 4.11 Å, order 0.03", "Si–H 2.20 Å, order 0.14"], "forming": ["Ru–H 1.63 Å, order 0.71", "Si–Cl 2.10 Å, order 1.07"], "other_bonds_between_the_two": ["Ru–Si 2.48 Å, order 0.62", "Ru–H 1.71 Å, order 0.44"], "charge_on_the_first_reactants_atoms_e": 0.02}, {"what": "the reactants' complex", "enthalpy_over_the_free_reactants_at_298_K_kJ_mol": {"ωB97M-V": -49.1, "PW6B95-D3(BJ)": -42.2, "PBE0-D3(BJ)": -46.9, "r²SCAN-D4": -42.1, "range": "7.0 kJ/mol, 16% of their mean size", "signs": "agree"}, "entropy_at_298_K_J_mol_K": -136.9, "parting": ["Ru–Cl 2.40 Å, order 0.72", "Si–H 1.55 Å, order 0.65"], "forming": ["Ru–H 1.82 Å, order 0.30", "Si–Cl 3.05 Å, order 0.09"], "other_bonds_between_the_two": ["Ru–Si 2.87 Å, order 0.27"], "charge_on_the_first_reactants_atoms_e": -0.01}]}], "rates": {"°C": [100, 200, 300, 400], "log10_rate_constant_cm3_per_molecule_and_s": {"ωB97M-V": [-14.8, -14.6, -14.4, -14.3], "PW6B95-D3(BJ)": [-15.4, -15.1, -14.8, -14.6], "PBE0-D3(BJ)": [-14.4, -14.3, -14.2, -14.1], "r²SCAN-D4": [-15.2, -15.0, -14.7, -14.6], "CCSD(T)": [-15.5, -15.1, -14.9, -14.7], "range": [1.1, 0.8, 0.7, 0.6]}, "ωB97M-V_log10_chance_per_collision": [-5.4, -5.2, -5.1, -5.0], "ωB97M-V_limited_at_300_°C_by": "a saddle", "ωB97M-V_tunnelling_factor_at_the_highest_saddle": [1.0, 1.0, 1.0, 1.0]}, "doubts": ["Some of these results are doubtful; see the notes after them."], "notes_on_the_results": {"doubts": ["Its highest saddle lies below the free reactants in electronic energy, where transition-state theory overstates the rate. No barrier was sought on the way into the complex before it."]}, "run_times": ["search over shapes, conformers and spins, with the learned potential OrbMol-v2, 4 runs (5 to 9 atoms): 12 to 45 s each on 4 vCPUs (AMD EPYC, Intel Xeon).", "ωB97X-D3(BJ) relaxations and vibrations, and single points in four functionals, in PySCF, 2 runs (9 atoms): 298 to 597 s each on 8 vCPUs (AMD EPYC).", "ωB97X-D3(BJ) relaxations and vibrations, and single points in four functionals, in PySCF, 2 runs (5 atoms): 24 to 37 s each on 4 vCPUs (AMD EPYC).", "search for a reaction's path, with the learned potential OrbMol-v2, 2 runs (14 atoms): 299 to 595 s each on 16 vCPUs (AMD EPYC).", "ωB97X-D3(BJ) saddle search and vibrations, and single points in four functionals, in PySCF (14 atoms): 4,514 s on 8 vCPUs (AMD EPYC).", "ωB97X-D3(BJ) relaxation of a complex, its vibrations, and single points in four functionals, in PySCF, 2 runs (14 atoms): 1,799 to 1,949 s each on 8 vCPUs (AMD EPYC).", "CCSD(T) in a triple-zeta basis, and MP2 in that and a quadruple-zeta one, in PySCF (14 atoms): 3,552 s on 32 vCPUs (Intel Xeon).", "CCSD(T) in a triple-zeta basis, and MP2 in that and a quadruple-zeta one, in PySCF, 2 runs (9 atoms): 845 to 1,111 s each on 16 vCPUs (AMD EPYC).", "CCSD(T) in a triple-zeta basis, and MP2 in that and a quadruple-zeta one, in PySCF, 2 runs (5 atoms): 24 to 38 s each on 4 vCPUs (AMD EPYC)."]}